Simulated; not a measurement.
{"material": "Pm-3m NiAl(110) on Cmcm Ta₃N₅(001)", "family": "metals on semiconductors and insulators", "design": {"substrate": "Ta3N5", "film": "NiAl", "fit": 1}, "method": "One abrupt interface between two stoichiometric slabs in vacuum, at 0 K, with the film strained to the substrate. Indices are on the axes of each space group's standard setting. Each crystal was relaxed beforehand in r²SCAN+rVV10 in VASP. The learned potential PET-MAD ranked its faces and endings, and with D3 chose the arrangement, and but for magnetic metals and some other magnets set the film's thinning and inner displacements and each slab's far face, which DFT holds as they are. r²SCAN+rVV10 in our DFT code (PAW, 480 eV, dipole correction) relaxed up to 6 Å on each side of the interface, and the same atoms of each slab alone, for up to three pairs of endings. The values are those of the pair with the highest work of separation less the cost of its two cuts, which is the potential's less what the bare slabs gain in DFT. Band edges are those of the unstrained bulk crystals in HSE06, plus any spin–orbit shift from r²SCAN in VASP, lined up by the atoms' potentials in each slab's middle, and followed to the interface along any field there.", "check_against_measurements": {"summary": "The barriers were compared with published measurements on 249 pairs, whatever face was measured and with a pair's two barriers related by its measured gap, and were 0.45 eV off for electrons and 0.53 for holes (root mean square), with the largest misses on wide gaps. Their differences between two substrates under one metal beat predicting none, though for electrons only narrowly without the gaps of over 5 eV, but those between two metals on one substrate didn't: they were 0.44 eV off against 0.38, though 70% of those measured at 0.2 eV or more had the right sign. The works were compared with those of 62 pairs, mostly from liquid drops on ceramics or glass and then raised by 28% (the median by which the solid metals' calculated surface energies exceed their liquids' measured surface tensions), and were 0.76 J/m² too high on average, most of all on nitrides, SiC and diamond, and their differences were worse than predicting none (1.04 against 0.54 J/m²). The dipole is unchecked. Where two metals' barriers were calculated to differ by 0.65 eV or more, the measured difference was typically a third of that, so a ranking of metals is the calculation's, and may not hold in real contacts. The 25 electron barriers that were calculated at 0.6 eV or less, with 1.5 eV or more for holes, were 0.5 eV too low on average. About a fifth of the library was added after this comparison: most of its magnets, ordered alloys and semimetals, every crystal of over 24 atoms, and those with Pr, Nd or a noble gas. Eleven electron barriers with those metals, seven of them Cr's, were then 0.77 eV off, or 0.43 without Cr on BN, which was 2.2 eV too low. Three more were stopped unfinished.", "properties": {"electron barrier": {"bar": "missed, with an error in a change of substrate of 0.63 eV, against a bar of 0.40 and 1.31 for predicting no change", "least_change_taken_as_resolved": "0.65 eV"}, "hole barrier": {"bar": "missed, with an error in a change of substrate of 0.80 eV, against a bar of 0.40 and 1.71 for predicting no change", "least_change_taken_as_resolved": "0.8 eV"}}, "failed": {"a barrier's change between two metals on one substrate": "an error of 0.44 eV, against a bar of 0.40 and 0.38 for predicting no change", "work of separation": "an error in a change of 1.04 J/m², against a bar of 0.45 and 0.54 for predicting no change"}}, "known_limit": "Against measurements of liquid metals on crystals with a gap, this method's works of separation did worse than predicting no change. They are those of ideal, clean faces, and can be many times the measured ones, above all on diamond, SiC and nitrides. Our DFT code often warns that a k-mesh, which is shifted off Γ, lacks the crystal's symmetry. For 107 bulk crystals with that warning, the HSE06 gaps were within 0.1 eV of VASP's. Its effect on the slabs is untested.", "warnings": ["Nothing tests how far the two crystals would react in time, or whether this interface could be grown. Other faces, endings or oxygen contents can give very different values."], "substrate": {"formula": "Ta3N5", "space_group": "Cmcm", "lattice_lengths_A": [3.874, 10.24, 10.272], "face": "(001)", "cells_in_the_ending": 1, "outer_planes_before_relaxing": "TaN, N at 0.6 Å, TaN at 2.0 Å", "on_the_relaxed_bare_face": "each element's outermost atom lies at a depth of 0.0 Å for N and 0.2 Å for Ta", "hse06_gap_eV": 2.24, "r2scan_rvv10_gap_without_spin_orbit_coupling_eV": 1.58, "spin_orbit_coupling_included": true, "bare_ionisation_energy_eV": 5.39, "bare_electron_affinity_eV": 3.15}, "film": {"formula": "NiAl", "space_group": "Pm-3m", "lattice_lengths_A": [2.857, 2.857, 2.857], "face": "(110)", "cells_in_the_ending": 1, "outer_planes_before_relaxing": "NiAl, NiAl at 2.0 Å", "on_the_relaxed_bare_face": "each element's outermost atom lies at a depth of 0.0 Å for Al and 0.2 Å for Ni", "note": "The lattice lengths are the unstrained crystal's, and the bare levels the strained film's.", "bare_work_function_eV": 4.91}, "fit": "7 cells of NiAl(110) on 4 of Ta₃N₅(001), with [1-10] along [100], in 79.3 Å² and 244 atoms; the film is strained by +2.4% and −4.1% in the plane and −0.5% along its normal", "values": {"electron_barrier_eV": 0.47, "hole_barrier_eV": 1.76, "work_of_separation_J_per_m2": 1.75, "shortest_distance_across_A": 1.94, "interface_dipole_eV": 1.29}, "standard_errors": {}, "definitions": {"electron_barrier_eV": "The substrate's conduction edge less the Fermi level.", "hole_barrier_eV": "The Fermi level less the substrate's valence edge.", "work_of_separation_J_per_m2": "The energy to part the interface into two relaxed slabs, with the film still strained.", "shortest_distance_across_A": "The shortest distance between an atom of the substrate and one of the film.", "interface_dipole_eV": "How far joining raises the film's levels against the substrate's, from where a common vacuum level puts them."}, "search": ["the learned potential PET-MAD, with D3's dispersion, relaxed 32 placings, and has a work of separation of 1.68 J/m² for this one", "Ta₃N₅ ends, before relaxing and in one cell of its face, in TaN, N at 0.6 Å, TaN at 2.0 Å", "NiAl ends, before relaxing and in one cell of its face, in NiAl, NiAl at 2.0 Å"], "other_endings": [], "bonding": "shortest distance across 1.94 Å (Ni–N, the film's atom first); contacts within 1.17 times their covalent radii and 0.7 Å of both atoms' shortest: Ni–N 3.8 per nm² at 1.94–2.11 Å, Al–N 5.0 per nm² at 1.96–2.06 Å, Ni–Ta 5.0 per nm² at 2.58–3.04 Å, Al–Ta 5.0 per nm² at 2.66–3.01 Å", "structure": {"cell_A": [[3.874, 0.0, 0.0], [0.0, 20.481, 0.0], [0.0, 0.0, 50.4]], "symbols": "Ta N N Ta N N N Ta Ta N N Ta N N N Ta Ta N N Ta N N N Ta Ta N N Ta N N N Ta Ta N N Ta N N N Ta Ta N N Ta N N N Ta Ta N N Ta N N N Ta Ta N N Ta N N N Ta Ta N N Ta N N N Ta Ta N N Ta N N N Ta Ta N N Ta N N N Ta Ta N N Ta N N N Ta Ta N N Ta N N N Ta Ta N N Ta N N N Ta Ta N N Ta N N N Ta Ta N N Ta N N N Ta Ta N N Ta N N N Ta Ta N N Ta N N N Ta Ta N N Ta N N N Ta Ta N N Ta N N N Ta Ni Al Ni Al Ni Al Ni Al Ni Al Ni Al Ni Al Ni Al Ni Al Ni Al Ni Al Ni Al Ni Al Ni Al Ni Al Ni Al Ni Al Ni Al Ni Al Ni Al Ni Al Ni Al Ni Al Ni Al Ni Al Ni Al Ni Al Ni Al Ni Al Ni Al Ni Al Ni Al Ni Al Ni Al Ni Al Ni Al Ni Al Ni Al Ni Al Ni Al Ni Al Ni Al", "substrate_atoms": 160, "positions_from_the_learned_potential_A": [[3.87, 11.7, 7.17], [1.93, 12.26, 6.9], [1.94, 15.06, 7.63], [1.94, 13.48, 8.73], [3.87, 12.75, 8.84], [1.94, 14.9, 10.24], [1.94, 12.23, 10.64], [0.0, 11.62, 10.84], [1.94, 13.99, 12.05], [0.0, 13.4, 12.19], [0.0, 10.72, 12.66], [0.0, 12.26, 14.0], [1.94, 12.93, 14.0], [0.0, 10.72, 15.35], [0.0, 13.4, 15.81], [1.94, 13.99, 15.95], [3.87, 11.61, 17.19], [1.94, 12.2, 17.33], [1.94, 14.88, 17.79], [1.94, 13.34, 19.14], [0.0, 12.67, 19.14], [1.94, 14.88, 20.48], [1.94, 12.2, 20.95], [3.87, 11.61, 21.09], [1.94, 13.99, 22.32], [0.0, 13.4, 22.46], [0.0, 10.72, 22.93], [0.0, 12.26, 24.27], [1.94, 12.93, 24.27], [0.0, 10.72, 25.62], [0.0, 13.4, 26.09], [1.94, 13.99, 26.23], [0.0, 11.64, 27.41], [1.94, 12.2, 27.58], [1.95, 14.89, 28.02], [1.94, 13.38, 29.45], [0.0, 12.66, 29.4], [1.93, 14.9, 30.61], [1.94, 12.2, 31.19], [0.0, 11.58, 31.12], [1.93, 16.82, 7.17], [3.87, 17.38, 6.9], [3.87, 20.18, 7.63], [3.87, 18.6, 8.73], [1.94, 17.87, 8.84], [0.0, 20.02, 10.24], [3.87, 17.35, 10.64], [1.94, 16.74, 10.84], [0.0, 19.11, 12.05], [1.94, 18.52, 12.19], [1.94, 15.84, 12.66], [1.94, 17.38, 14.0], [0.0, 18.05, 14.0], [1.94, 15.84, 15.35], [1.94, 18.52, 15.81], [0.0, 19.11, 15.95], [1.94, 16.73, 17.19], [0.0, 17.32, 17.33], [3.87, 20.0, 17.79], [3.87, 18.46, 19.14], [1.94, 17.79, 19.14], [3.87, 20.0, 20.48], [0.0, 17.32, 20.95], [1.94, 16.73, 21.09], [0.0, 19.11, 22.32], [1.94, 18.52, 22.46], [1.94, 15.84, 22.93], [1.94, 17.38, 24.27], [0.0, 18.05, 24.27], [1.94, 15.84, 25.62], [1.94, 18.52, 26.09], [0.0, 19.11, 26.23], [1.94, 16.73, 27.44], [3.87, 17.34, 27.65], [0.01, 20.03, 28.11], [0.0, 18.51, 29.52], [1.94, 17.87, 29.42], [0.0, 19.91, 31.02], [3.87, 17.2, 31.18], [1.93, 16.65, 31.12], [3.87, 1.46, 7.17], [1.93, 2.02, 6.9], [1.94, 4.82, 7.63], [1.94, 3.24, 8.73], [3.87, 2.51, 8.84], [1.94, 4.66, 10.24], [1.94, 1.99, 10.64], [0.0, 1.38, 10.84], [1.94, 3.75, 12.05], [0.0, 3.16, 12.19], [0.0, 0.48, 12.66], [0.0, 2.02, 14.0], [1.94, 2.69, 14.0], [0.0, 0.48, 15.35], [0.0, 3.16, 15.81], [1.94, 3.75, 15.95], [3.87, 1.37, 17.19], [1.94, 1.96, 17.33], [1.94, 4.64, 17.79], [1.94, 3.1, 19.14], [0.0, 2.43, 19.14], [1.94, 4.64, 20.48], [1.94, 1.96, 20.95], [3.87, 1.37, 21.09], [1.94, 3.75, 22.32], [0.0, 3.16, 22.46], [0.0, 0.48, 22.93], [0.0, 2.02, 24.27], [1.94, 2.69, 24.27], [0.0, 0.48, 25.62], [0.0, 3.16, 26.09], [1.94, 3.75, 26.23], [0.0, 1.38, 27.44], [1.94, 1.99, 27.62], [1.94, 4.67, 28.1], [1.94, 3.19, 29.52], [3.87, 2.53, 29.39], [1.94, 4.57, 31.0], [1.94, 1.81, 31.13], [0.0, 1.32, 31.04], [1.93, 6.58, 7.17], [3.87, 7.14, 6.9], [3.87, 9.94, 7.63], [3.87, 8.36, 8.73], [1.94, 7.63, 8.84], [0.0, 9.78, 10.24], [3.87, 7.11, 10.64], [1.94, 6.5, 10.84], [0.0, 8.87, 12.05], [1.94, 8.28, 12.19], [1.94, 5.6, 12.66], [1.94, 7.14, 14.0], [0.0, 7.81, 14.0], [1.94, 5.6, 15.35], [1.94, 8.28, 15.81], [0.0, 8.87, 15.95], [1.94, 6.49, 17.19], [0.0, 7.08, 17.33], [3.87, 9.76, 17.79], [3.87, 8.22, 19.14], [1.94, 7.55, 19.14], [3.87, 9.76, 20.48], [0.0, 7.08, 20.95], [1.94, 6.49, 21.09], [0.0, 8.87, 22.32], [1.94, 8.28, 22.46], [1.94, 5.6, 22.93], [1.94, 7.14, 24.27], [0.0, 7.81, 24.27], [1.94, 5.6, 25.62], [1.94, 8.28, 26.09], [0.0, 8.87, 26.23], [1.94, 6.49, 27.43], [3.87, 7.08, 27.6], [0.01, 9.77, 28.06], [0.0, 8.27, 29.4], [1.94, 7.58, 29.39], [3.87, 9.7, 30.81], [0.0, 7.02, 31.21], [1.94, 6.43, 31.14], [3.87, 18.68, 43.32], [1.93, 20.15, 43.5], [1.94, 18.68, 41.36], [3.87, 20.15, 41.42], [3.87, 18.68, 39.4], [1.94, 20.15, 39.4], [1.94, 18.75, 37.32], [3.87, 20.19, 37.28], [3.87, 18.67, 35.31], [1.94, 20.23, 35.14], [1.94, 18.4, 33.62], [3.87, 19.81, 32.99], [3.87, 1.13, 43.32], [1.93, 2.59, 43.5], [1.94, 1.13, 41.36], [3.87, 2.59, 41.42], [3.87, 1.13, 39.4], [1.94, 2.59, 39.4], [1.94, 1.15, 37.3], [3.87, 2.59, 37.29], [3.87, 1.17, 35.08], [1.94, 2.69, 35.24], [1.94, 1.45, 33.07], [0.0, 2.91, 33.35], [3.87, 4.05, 43.32], [1.93, 5.52, 43.5], [1.94, 4.05, 41.36], [3.87, 5.52, 41.42], [3.87, 4.05, 39.4], [1.94, 5.52, 39.4], [1.94, 4.04, 37.35], [3.87, 5.51, 37.39], [0.0, 4.19, 35.32], [1.94, 5.6, 35.36], [1.94, 4.47, 33.13], [0.0, 5.89, 33.31], [3.87, 6.98, 43.32], [1.93, 8.44, 43.5], [1.94, 6.98, 41.36], [3.87, 8.44, 41.42], [3.87, 6.98, 39.4], [1.94, 8.44, 39.4], [1.94, 6.95, 37.44], [3.87, 8.42, 37.48], [0.0, 7.05, 35.48], [1.94, 8.48, 35.55], [1.94, 7.27, 33.57], [0.0, 8.63, 32.45], [3.87, 9.91, 43.32], [1.93, 11.37, 43.5], [1.94, 9.91, 41.36], [3.87, 11.37, 41.42], [3.87, 9.91, 39.4], [1.94, 11.37, 39.4], [1.94, 9.91, 37.48], [3.87, 11.36, 37.47], [3.87, 9.86, 35.6], [1.94, 11.35, 35.49], [1.94, 9.79, 33.61], [3.87, 11.25, 33.75], [3.87, 12.83, 43.32], [1.93, 14.3, 43.5], [1.94, 12.83, 41.36], [3.87, 14.3, 41.42], [3.87, 12.83, 39.4], [1.94, 14.3, 39.4], [1.94, 12.83, 37.45], [3.87, 14.3, 37.44], [3.87, 12.8, 35.56], [1.94, 14.16, 35.39], [1.94, 12.54, 33.11], [0.0, 14.16, 33.39], [3.87, 15.76, 43.32], [1.93, 17.22, 43.5], [1.94, 15.76, 41.36], [3.87, 17.22, 41.42], [3.87, 15.76, 39.4], [1.94, 17.22, 39.4], [1.94, 15.74, 37.42], [3.87, 17.24, 37.4], [0.0, 15.66, 35.42], [1.94, 17.13, 35.49], [1.94, 15.67, 33.62], [3.87, 17.04, 33.17]], "relaxed_positions_A": [[3.87, 11.7, 7.17], [1.93, 12.26, 6.9], [1.94, 15.06, 7.63], [1.94, 13.48, 8.73], [3.87, 12.75, 8.84], [1.94, 14.9, 10.24], [1.94, 12.23, 10.64], [0.0, 11.62, 10.84], [1.94, 13.99, 12.05], [0.0, 13.4, 12.19], [0.0, 10.72, 12.66], [0.0, 12.26, 14.0], [1.94, 12.93, 14.0], [0.0, 10.72, 15.35], [0.0, 13.4, 15.81], [1.94, 13.99, 15.95], [3.87, 11.61, 17.19], [1.94, 12.2, 17.33], [1.94, 14.88, 17.79], [1.94, 13.34, 19.14], [0.0, 12.67, 19.14], [1.94, 14.88, 20.48], [1.94, 12.2, 20.95], [3.87, 11.61, 21.09], [1.94, 13.99, 22.32], [0.0, 13.4, 22.46], [0.0, 10.72, 22.93], [0.0, 12.26, 24.27], [1.94, 12.93, 24.27], [0.0, 10.72, 25.62], [0.0, 13.4, 26.09], [1.94, 13.99, 26.23], [0.0, 11.65, 27.42], [1.94, 12.2, 27.56], [1.94, 14.88, 28.03], [1.94, 13.38, 29.44], [-0.0, 12.65, 29.36], [1.94, 14.87, 30.66], [1.94, 12.21, 31.18], [-0.0, 11.55, 31.12], [1.93, 16.82, 7.17], [3.87, 17.38, 6.9], [3.87, 20.18, 7.63], [3.87, 18.6, 8.73], [1.94, 17.87, 8.84], [0.0, 20.02, 10.24], [3.87, 17.35, 10.64], [1.94, 16.74, 10.84], [0.0, 19.11, 12.05], [1.94, 18.52, 12.19], [1.94, 15.84, 12.66], [1.94, 17.38, 14.0], [0.0, 18.05, 14.0], [1.94, 15.84, 15.35], [1.94, 18.52, 15.81], [0.0, 19.11, 15.95], [1.94, 16.73, 17.19], [0.0, 17.32, 17.33], [3.87, 20.0, 17.79], [3.87, 18.46, 19.14], [1.94, 17.79, 19.14], [3.87, 20.0, 20.48], [0.0, 17.32, 20.95], [1.94, 16.73, 21.09], [0.0, 19.11, 22.32], [1.94, 18.52, 22.46], [1.94, 15.84, 22.93], [1.94, 17.38, 24.27], [0.0, 18.05, 24.27], [1.94, 15.84, 25.62], [1.94, 18.52, 26.09], [0.0, 19.11, 26.23], [1.94, 16.74, 27.45], [3.87, 17.35, 27.62], [-0.0, 20.03, 28.12], [-0.0, 18.53, 29.51], [1.94, 17.84, 29.4], [0.0, 19.89, 31.02], [3.87, 17.19, 31.19], [1.94, 16.62, 31.12], [3.87, 1.46, 7.17], [1.93, 2.02, 6.9], [1.94, 4.82, 7.63], [1.94, 3.24, 8.73], [3.87, 2.51, 8.84], [1.94, 4.66, 10.24], [1.94, 1.99, 10.64], [0.0, 1.38, 10.84], [1.94, 3.75, 12.05], [0.0, 3.16, 12.19], [0.0, 0.48, 12.66], [0.0, 2.02, 14.0], [1.94, 2.69, 14.0], [0.0, 0.48, 15.35], [0.0, 3.16, 15.81], [1.94, 3.75, 15.95], [3.87, 1.37, 17.19], [1.94, 1.96, 17.33], [1.94, 4.64, 17.79], [1.94, 3.1, 19.14], [0.0, 2.43, 19.14], [1.94, 4.64, 20.48], [1.94, 1.96, 20.95], [3.87, 1.37, 21.09], [1.94, 3.75, 22.32], [0.0, 3.16, 22.46], [0.0, 0.48, 22.93], [0.0, 2.02, 24.27], [1.94, 2.69, 24.27], [0.0, 0.48, 25.62], [0.0, 3.16, 26.09], [1.94, 3.75, 26.23], [0.0, 1.39, 27.45], [1.94, 1.98, 27.6], [1.94, 4.67, 28.1], [1.94, 3.2, 29.51], [3.87, 2.52, 29.35], [1.94, 4.52, 31.01], [1.94, 1.78, 31.11], [0.0, 1.3, 31.02], [1.93, 6.58, 7.17], [3.87, 7.14, 6.9], [3.87, 9.94, 7.63], [3.87, 8.36, 8.73], [1.94, 7.63, 8.84], [0.0, 9.78, 10.24], [3.87, 7.11, 10.64], [1.94, 6.5, 10.84], [0.0, 8.87, 12.05], [1.94, 8.28, 12.19], [1.94, 5.6, 12.66], [1.94, 7.14, 14.0], [0.0, 7.81, 14.0], [1.94, 5.6, 15.35], [1.94, 8.28, 15.81], [0.0, 8.87, 15.95], [1.94, 6.49, 17.19], [0.0, 7.08, 17.33], [3.87, 9.76, 17.79], [3.87, 8.22, 19.14], [1.94, 7.55, 19.14], [3.87, 9.76, 20.48], [0.0, 7.08, 20.95], [1.94, 6.49, 21.09], [0.0, 8.87, 22.32], [1.94, 8.28, 22.46], [1.94, 5.6, 22.93], [1.94, 7.14, 24.27], [0.0, 7.81, 24.27], [1.94, 5.6, 25.62], [1.94, 8.28, 26.09], [0.0, 8.87, 26.23], [1.94, 6.5, 27.44], [3.87, 7.09, 27.58], [-0.0, 9.77, 28.07], [-0.0, 8.3, 29.38], [1.94, 7.6, 29.37], [3.87, 9.68, 30.83], [-0.0, 6.97, 31.19], [1.94, 6.4, 31.12], [3.87, 18.67, 43.36], [1.94, 20.14, 43.54], [1.94, 18.67, 41.4], [3.87, 20.14, 41.46], [3.87, 18.67, 39.44], [1.94, 20.14, 39.44], [1.94, 18.76, 37.34], [3.87, 20.19, 37.3], [3.87, 18.66, 35.32], [1.94, 20.2, 35.18], [1.94, 18.41, 33.58], [3.87, 19.84, 33.03], [3.87, 1.12, 43.36], [1.94, 2.58, 43.54], [1.94, 1.12, 41.4], [3.87, 2.58, 41.46], [3.87, 1.12, 39.44], [1.94, 2.58, 39.44], [1.94, 1.14, 37.37], [3.87, 2.57, 37.32], [3.87, 1.13, 35.09], [1.94, 2.64, 35.26], [1.94, 1.36, 33.05], [-0.0, 2.88, 33.36], [3.87, 4.04, 43.36], [1.94, 5.51, 43.54], [1.94, 4.04, 41.4], [3.87, 5.51, 41.46], [3.87, 4.04, 39.44], [1.94, 5.51, 39.44], [1.94, 4.02, 37.37], [3.87, 5.49, 37.42], [-0.0, 4.15, 35.36], [1.94, 5.57, 35.36], [1.94, 4.44, 33.11], [-0.0, 5.85, 33.35], [3.87, 6.97, 43.36], [1.94, 8.43, 43.54], [1.94, 6.97, 41.4], [3.87, 8.43, 41.46], [3.87, 6.97, 39.44], [1.94, 8.43, 39.44], [1.94, 6.93, 37.44], [3.87, 8.4, 37.51], [-0.0, 7.04, 35.49], [1.94, 8.46, 35.55], [1.94, 7.24, 33.56], [-0.0, 8.59, 32.46], [3.87, 9.9, 43.36], [1.94, 11.36, 43.54], [1.94, 9.89, 41.4], [3.87, 11.36, 41.46], [3.87, 9.89, 39.44], [1.94, 11.36, 39.44], [1.94, 9.9, 37.5], [3.87, 11.35, 37.49], [3.87, 9.84, 35.61], [1.94, 11.34, 35.5], [1.94, 9.76, 33.61], [3.87, 11.22, 33.76], [3.87, 12.82, 43.36], [1.94, 14.28, 43.54], [1.94, 12.82, 41.4], [3.87, 14.28, 41.46], [3.87, 12.82, 39.44], [1.94, 14.28, 39.44], [1.94, 12.82, 37.48], [3.87, 14.29, 37.45], [3.87, 12.8, 35.57], [1.94, 14.16, 35.39], [1.94, 12.5, 33.1], [-0.0, 14.17, 33.39], [3.87, 15.75, 43.36], [1.94, 17.21, 43.54], [1.94, 15.75, 41.4], [3.87, 17.21, 41.46], [3.87, 15.75, 39.44], [1.94, 17.21, 39.44], [1.94, 15.72, 37.42], [3.87, 17.24, 37.42], [-0.0, 15.69, 35.44], [1.94, 17.15, 35.5], [1.94, 15.7, 33.61], [3.87, 17.05, 33.19]], "largest_force_eV_per_A": 0.056}, "run_times": ["structure search with the learned potential PET-MAD and D3 (244 atoms): 345 s on 16 vCPUs (Intel Xeon).", "r²SCAN+rVV10 potentials and edges of a bulk crystal in our DFT code (16 atoms): 6 s on 16 vCPUs (AMD EPYC).", "HSE06 band edges of a bulk crystal in our DFT code (16 atoms): 13 s on 16 vCPUs (AMD EPYC).", "r²SCAN+rVV10 relaxation of a slab in our DFT code, 3 runs (84 to 244 atoms): 64 to 1,561 s each on 16 vCPUs (AMD EPYC, Intel Xeon).", "r²SCAN+rVV10 single point of a slab in our DFT code (244 atoms): 519 s on 60 vCPUs (Intel Xeon).", "r²SCAN+rVV10 single point of a slab in our DFT code, 2 runs (84 to 160 atoms): 35 to 272 s each on 16 vCPUs (AMD EPYC)."]}